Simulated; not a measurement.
{"formula": "Sc4PdGe3", "space_group": "Pmm2", "property": "orbital make-up of the electronic states", "method": {"name": "r²SCAN, with Löwdin's projections of the states", "program": "our DFT code", "known_error": "In our tests on 61 crystals, our DFT code and VASP agreed within 0.05 eV on a centre and 1 point on a share nine times in ten, but another choice of orbitals often changes a share by 10 to 60% of itself, and typically moves a centre by 0.1 eV, or by 0.3 for an early metal's d and 0.7 for a metal's p."}, "notes": ["Our DFT code projects the states on free atoms' orbitals, made orthogonal by Löwdin's method, and our own script averages over energy, so counts and shares are approximate.", "A shell's centre is the mean energy of the middle 80% of its filled states, over all its element's atoms, and its marks are the means around their 10% and 90% points. Its count includes its share of the bonds, so a formally empty shell has one too.", "Energies are from the Fermi level, and states are counted down to −12 eV, or −17 for Sc 3d, Ge 4s and Ge 4p. A shell may have gaps between its marks, so its centre is a mean and needn't be a level. Weight in a distant band can pull a mark far out, and the centre too.", "Densities of states are of both spins, and are converged to about 5%, except beside narrow peaks and in dips. Those at the Fermi level are averaged over about 0.1 eV, so beside a steep edge they take in its tail.", "The rest of the states lies in shells that aren't named, such as most elements' outer s, or in no orbital, as between the atoms. Most metals' empty p shells aren't projected on, so their neighbours' counts and shares take in part of that weight.", "The d shell of Sc is wide enough to take in part of the neighbours' states, so its weight in the filled states and at the Fermi level can be too high."], "structure": {"cell": {"a": 3.898, "b": 3.868, "c": 10.189}, "sites": [["Sc", "1a", 0, 0, 0], ["Sc", "1b", 0, 0.5, 0.2778], ["Sc", "1c", 0.5, 0, 0.5029], ["Sc", "1d", 0.5, 0.5, 0.7772], ["Pd", "1a", 0, 0, 0.7263], ["Ge", "1b", 0, 0.5, 0.5506], ["Ge", "1c", 0.5, 0, 0.2292], ["Ge", "1d", 0.5, 0.5, 0.0546]], "relaxed_in": "r²SCAN", "starting_structure": "a guess, made by putting other elements into a known structure and scaling its cell"}, "values": {"filled_shells": {"Sc 3d": {"electrons_per_atom": 1.8, "centre_eV": -1.83, "lower_mark_eV": -5.6, "upper_mark_eV": -0.2}, "Pd 4d": {"electrons_per_atom": 9.2, "centre_eV": -3.66, "lower_mark_eV": -4.4, "upper_mark_eV": -2.5}, "Ge 4s": {"electrons_per_atom": 1.4, "centre_eV": -8.83, "lower_mark_eV": -11.0, "upper_mark_eV": -5.0}, "Ge 4p": {"electrons_per_atom": 3.2, "centre_eV": -2.83, "lower_mark_eV": -5.7, "upper_mark_eV": -0.8}}, "states_at_the_fermi_level_per_eV_per_atom": 0.59, "mean_states_per_eV_per_atom_in_ranges_from_the_fermi_level": {"−1.5 to 0 eV": 0.58, "−0.3 to 0 eV": 0.59, "0 to 0.3 eV": 0.58, "0 to 1.5 eV": 0.64}, "shares_at_the_fermi_level_percent": {"Sc 3d": 65, "Ge 4p": 21, "Pd 4d": 3, "Ge 4s": 1, "the rest": 9}, "states_at_the_fermi_level_per_eV_per_atom_of_its_element": {"Sc 3d": 0.77, "Pd 4d": 0.15, "Ge 4s": 0.008, "Ge 4p": 0.34}}, "ground_state": {"method": "r²SCAN", "program": "our DFT code", "energy_above_hull_meV_per_atom": 71, "magnetic_order": "none"}, "notes_on_the_results": {"notes": ["Within 1.5 eV of the Fermi level the density of states, per eV and atom and averaged over about 0.1 eV, is highest (0.84) at +1.20 eV. Within 1.5 eV of the Fermi level it is lowest (0.40) at −1.45 eV."]}, "run_times": {"this_property": ["Our DFT code, r²SCAN single point with density of states (8 atoms, 324 k-points, 2,023-point k-mesh for the density of states): 34 s on 16 vCPUs (AMD EPYC)."]}}